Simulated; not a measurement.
{"film": "amorphous In–Ga–Sn oxide (In:Ga:Sn = 1:1:1)", "defect": "an oxygen vacancy", "series": "Oxygen vacancies in amorphous In–Ga–Sn oxide (In:Ga:Sn = 1:1:1), from site to site", "method": "Plane-wave PAW DFT in our DFT code, at the one k-point (¼, ¼, ¼) and at the film's own fixed lattice. r²SCAN found the structures, with the middle of a smooth cutoff at 330 eV in the searches and then at 540 eV. HSE06, DD-PBE0 and HISS are single points at those structures, at 510 eV. DD-PBE0 has 1/ε∞ = 0.269 of exact exchange, by the film's calculated ε∞, and HISS is a double range-separated hybrid. An even number of electrons was relaxed without spin, and then tested for a lower magnetic state in r²SCAN, but in the hybrids only at saddles with a narrow gap. \"HSE06, relaxed\" is no single point, but has each structure converged again in HSE06. At each charge DFT relaxed starting structures about the site, and for a full shell that stayed there a learned potential proposed more. The lowest form at the site was taken, which needn't be the lowest in the cell. Where hops were searched, it then settled, step by step, into any lower minimum that it reaches with its electrons kept, either over less than 0.2 eV or, if that minimum is no hop away, by a way no higher than its lowest hop. Values are for the settled form unless they say otherwise. A vacancy lies at that O site of the perfect film which is left over when all O are matched to those by the least movement, so it can move while trapped electrons stay on some of the same metals. An ionised one often settles at another site, and its main level then includes that move. Annealing, which wasn't done, would let an ionised one find lower sites and the glass close up further about it, and so raise its levels. Where no other start held two electrons, some moved metals or an O by 1 to 3 Å to make room for them, and how fast such a form arises is unknown. A hop moves an O or H by over 1.5 Å to another site, or changes what an H is bonded to. It keeps any trapped electrons at every minimum and saddle on its way, and in r²SCAN has a barrier back of at least 0.15 eV. Its barrier is r²SCAN's highest saddle over the start, with no zero-point energy or correction for images. Where it has several, those within 0.1 eV of that one were tested too, and some lower ones, as where its prefactor is large. Its rate adds the waiting time over any of them that lengthens the wait by a quarter or more in some method. An untested one may still be the slowest. A rate is along that one way, and counts no time in any minimum but the start. A hop's end may fall further. A single hop may be undone, so these aren't the activation energies of diffusion. Climbing-image nudged elastic bands (NEBs) ran towards the likeliest neighbouring minima. A saddle was sought at each hump, and any that converged was relaxed down both sides, until saddles, or NEBs with no hump, joined the two ends, or a few rounds had run. The lowest hops found are given, with each sort of end in turn. Rates are from harmonic transition-state theory with quantum modes and no thermal expansion, times Skodje and Truhlar's tunnelling factor for a parabolic barrier. A prefactor is one saddle's rate divided by exp(−barrier/kT), so it includes the zero-point energy, which the barrier leaves out. Every method's rate has r²SCAN's prefactor, in which any other mode within 15 cm⁻¹ of zero counts as 15. The modes are the whole cell's, at the lower cutoff. Structures and charges are r²SCAN's. A metal counts as bonded to O and to H within 2.65 and 2.45 Å for In, 2.35 and 2.2 Å for Ga and 2.6 and 2.35 Å for Sn. A bond to O is broken or made if it passes that by 0.15 Å on both sides. Coordinates are in Å from the O, the vacant site, the H or the middle of two H.", "film's_making": "The film is modelled by 6 cubic and periodic cells of 152 atoms, with no surface and no hydrogen of their own. They're fully oxidised (In at +3, Ga at +3, Sn at +4), so no cation dopes them, and they have no carriers. A learned potential cooled each from a melt, at 30 K/ps from 1,900 to 700 K, at no pressure. Its cations began mixed at random, and cells so small can't show whether they would separate. r²SCAN relaxed the cells to zero pressure, though a cube keeps a shear stress, mostly of 1 to 2 GPa, and aged them: it put a vacancy (neutral, and +2) or a proton at each O, or a hydride beside each metal atom, relaxed, undid that and relaxed again, and kept forms that were over 0.04 eV lower with no O–O or metal–metal bond. A wider search can still find lower ones. A sputtered or ALD film isn't made so, and its structure may differ.", "known_errors": "A random sample of defects was repeated, across some tens of amorphous oxides of In or Sn with various other cations. At the same structures, 55 r²SCAN barriers differed in VASP by 0.04 eV (root mean square; 5% of their mean). Against the RPA at the same structures, 227 barriers differed by 14% of their mean in r²SCAN, 8% in HSE06, 7% in DD-PBE0 and 18% in HISS (root mean squares). On average r²SCAN's were 7% lower, and HISS's 7% higher. The following tests are of the same methods in amorphous In–Ga–Zn oxides, and not in this film. At 34 sites r²SCAN's search was repeated with twice the effort and another seed. Of their 50 lowest barriers, 37 stayed within 0.05 eV. The rest moved by a median of 24%, and three several-fold, mostly as the defect began in another form. At the full cutoff and with opposite finite differences, 12 hops' r²SCAN prefactors moved by 0.08 of a decade (root mean square; 20%), but the harmonic approximation itself wasn't tested. Converged again in cells eight times as large, in r²SCAN at the lower cutoff, 61 barriers moved by 0.10 eV (root mean square; 12% of their mean), and most where the defect rearranges the film widely. Nine more had saddles whose filled level lay over r²SCAN's conduction edge or within 0.3 eV of it, and at least four of those ionised. Even with their electrons kept at the defect, the nine fell by 25% on average (17% in HSE06 at those structures), and two by over 75%. ", "lab_check": "Nothing that this method gives for defects in this film has been checked against measurements. Against six measured amorphous oxides with Sn or Mg, HSE06's gaps were on average 31% too narrow, and HISS's and DD-PBE0's 12 and 15% off (root mean squares). What follows is of the same method in oxides of In, Ga and Zn alone. We found no measured barrier or rate that is known to be this defect's, so these values are unchecked. Models of films' anneals and transistors' drift that were built on like calculations have missed their tests against measurements.", "cell": {"atoms": "In19 Ga19 Sn19 O95", "side_Å": 12.5, "film's_density_g/cm³": 6.24}, "site": "cell 6, site 97 (In2Sn), an O that was chosen at random, apart from its cell's others", "charges": [{"charge": "+2", "start": {"vacant_O_site_in_the_perfect_film,_which_isn't_the_chosen_one": {"its_metals_(and_how_many_O_each_has)": "Sn at 2.04 Å (6 O), In at 2.16 Å (6 O), In at 2.35 Å (6 O), In at 2.36 Å (6 O)", "Bader_charge_e": -1.28, "electron's_potential_energy_over_the_mean_at_O_eV": 0.55}}, "search": "11 relaxations at neighbouring places, 8 NEBs and 7 saddles", "hops": [{"hop": "the vacancy moves", "saddles_on_the_way": 1, "film's_change": {"furthest_move": "O by 2.72 Å", "move_over_0.5_Å": "4 O, 1 In and 1 Ga", "bonds_broken": "2 In–O and 1 Ga–O", "bonds_made": "3 In–O and 1 Sn–O"}, "saddle": {"its_unstable_mode_moves_most": "O", "moving_O's_metals": "Ga at 1.79 Å (4 O), In at 2.00 Å (5 O)", "atoms_within_3.5_Å_of_the_moving_O_xyz": "O 0.00 0.00 0.00; Ga -0.87 -1.53 -0.30; In 1.98 -0.22 -0.14; O -2.58 -1.05 0.09; O 1.12 2.58 -0.13; O 1.54 -2.22 1.21; O -0.10 -2.42 -1.72; O -0.30 1.69 2.59; Ga 0.01 2.98 1.33; O 2.42 0.05 -2.24; In -0.42 2.90 -1.51; O -0.93 -3.15 0.78", "imaginary_wavenumber_cm⁻¹": 52}, "end": {"metals_about_the_emptied_site": "In2Ga"}, "end_over_the_start_eV": {"r²SCAN": 0.54, "HSE06": 0.53, "DD-PBE0": 0.52, "HISS": 0.51}, "barrier_eV": {"r²SCAN": 1.04, "HSE06": 0.98, "DD-PBE0": 0.97, "HISS": 0.94, "HSE06, relaxed": 0.98}, "barrier's_range_across_methods": {"eV": 0.1, "percent_of_their_mean": 10}, "zero-point_change_eV": 0.03, "rates": {"100 °C": {"prefactor_THz": 2.2, "log10_of_the_rate_per_second": {"r²SCAN": -1.7, "HSE06": -0.9, "DD-PBE0": -0.8, "HISS": -0.4, "HSE06, relaxed": -0.9}, "range_in_decades": 1.3}, "250 °C": {"prefactor_THz": 2.7, "log10_of_the_rate_per_second": {"r²SCAN": 2.4, "HSE06": 3.0, "DD-PBE0": 3.1, "HISS": 3.4, "HSE06, relaxed": 3.0}, "range_in_decades": 0.9}, "400 °C": {"prefactor_THz": 2.9, "log10_of_the_rate_per_second": {"r²SCAN": 4.7, "HSE06": 5.1, "DD-PBE0": 5.2, "HISS": 5.4, "HSE06, relaxed": 5.1}, "range_in_decades": 0.7}}, "notes": ["At the end, relaxing in HSE06 led to another structure, with a move of 1.4 Å, so that has no value."]}, {"hop": "the vacancy moves", "saddles_on_the_way": 2, "film's_change": {"furthest_move": "O by 2.84 Å", "move_over_0.5_Å": "6 O, 1 In and 1 Sn", "bonds_broken": "2 In–O, 1 Ga–O and 1 Sn–O", "bonds_made": "4 In–O, 2 Ga–O and 2 Sn–O"}, "saddle": {"its_unstable_mode_moves_most": "O", "moving_O's_metals": "Ga at 1.86 Å (4 O), In at 2.09 Å (5 O), Ga at 2.32 Å (5 O), Sn at 2.58 Å (5 O)", "atoms_within_3.5_Å_of_the_moving_O_xyz": "O 0.00 0.00 0.00; Ga 1.52 0.27 -1.03; In -1.96 0.16 -0.71; Ga -0.62 0.77 2.10; Sn 1.55 -1.52 1.40; O -2.30 0.30 1.35; O 0.43 -0.59 2.63; O 2.69 -0.74 0.01; O 1.85 2.04 -0.64; O 1.20 -0.53 -2.66; O -1.49 0.03 -2.82; O -0.42 2.57 1.86; Sn 0.39 3.43 -0.10", "imaginary_wavenumber_cm⁻¹": 86}, "end": {"metals_about_the_emptied_site": "In2Sn"}, "end_over_the_start_eV": {"r²SCAN": 0.79, "HSE06": 0.82, "DD-PBE0": 0.82, "HISS": 0.86, "HSE06, relaxed": 0.84}, "barrier_eV": {"r²SCAN": 1.82, "HSE06": 1.89, "DD-PBE0": 1.9, "HISS": 2.02, "HSE06, relaxed": 1.9}, "barrier's_range_across_methods": {"eV": 0.2, "percent_of_their_mean": 10}, "zero-point_change_eV": 0.01, "rates": {"100 °C": {"prefactor_THz": 3.6, "log10_of_the_rate_per_second": {"r²SCAN": -12.1, "HSE06": -13.0, "DD-PBE0": -13.1, "HISS": -14.8, "HSE06, relaxed": -13.1}, "range_in_decades": 2.7}, "250 °C": {"prefactor_THz": 4.1, "log10_of_the_rate_per_second": {"r²SCAN": -5.0, "HSE06": -5.6, "DD-PBE0": -5.7, "HISS": -6.9, "HSE06, relaxed": -5.7}, "range_in_decades": 1.9}, "400 °C": {"prefactor_THz": 4.3, "log10_of_the_rate_per_second": {"r²SCAN": -1.0, "HSE06": -1.5, "DD-PBE0": -1.6, "HISS": -2.5, "HSE06, relaxed": -1.6}, "range_in_decades": 1.5}}}, {"hop": "the vacancy moves", "saddles_on_the_way": 1, "film's_change": {"furthest_move": "O by 3.01 Å", "move_over_0.5_Å": "5 O", "bonds_broken": "2 Sn–O", "bonds_made": "1 In–O, 1 Ga–O and 2 Sn–O"}, "saddle": {"its_unstable_mode_moves_most": "O", "moving_O's_metals": "In at 2.15 Å (5 O), Sn at 2.21 Å (6 O), Sn at 2.50 Å (6 O), In at 2.59 Å (6 O), In at 2.62 Å (6 O)", "atoms_within_3.5_Å_of_the_moving_O_xyz": "O 0.00 0.00 0.00; In -0.53 -2.03 -0.48; Sn -1.47 1.51 0.68; Sn 0.77 -0.43 2.34; O -1.36 0.08 2.12; O 1.84 -0.42 -1.76; In 0.02 0.46 -2.55; O 1.81 1.07 1.56; In 2.29 1.18 -0.51; O -2.53 1.01 -0.97; O -1.16 -1.31 -2.32; O -2.62 -1.75 0.02; O -0.92 3.02 -0.59; O 1.25 2.26 -2.15; O -0.04 -2.32 2.44", "imaginary_wavenumber_cm⁻¹": 125}, "end": {"metals_about_the_emptied_site": "InSn2"}, "end_over_the_start_eV": {"r²SCAN": 1.75, "HSE06": 1.73, "DD-PBE0": 1.73, "HISS": 1.77, "HSE06, relaxed": 1.73}, "barrier_eV": {"r²SCAN": 1.94, "HSE06": 1.91, "DD-PBE0": 1.91, "HISS": 1.96, "HSE06, relaxed": 1.91}, "barrier's_range_across_methods": {"eV": 0.05, "percent_of_their_mean": 3}, "zero-point_change_eV": -0.02, "rates": {"100 °C": {"prefactor_THz": 34.0, "log10_of_the_rate_per_second": {"r²SCAN": -12.7, "HSE06": -12.3, "DD-PBE0": -12.3, "HISS": -12.9, "HSE06, relaxed": -12.2}, "range_in_decades": 0.7}, "250 °C": {"prefactor_THz": 34.0, "log10_of_the_rate_per_second": {"r²SCAN": -5.2, "HSE06": -4.9, "DD-PBE0": -4.9, "HISS": -5.3, "HSE06, relaxed": -4.8}, "range_in_decades": 0.5}, "400 °C": {"prefactor_THz": 34.0, "log10_of_the_rate_per_second": {"r²SCAN": -1.0, "HSE06": -0.8, "DD-PBE0": -0.8, "HISS": -1.1, "HSE06, relaxed": -0.7}, "range_in_decades": 0.4}}}]}, {"charge": "0", "start": {"vacant_O_site_in_the_perfect_film": {"its_metals_(and_how_many_O_each_has)": "Sn at 2.02 Å (6 O), In at 2.07 Å (5 O), In at 2.14 Å (6 O)", "Bader_charge_e": -1.28, "electron's_potential_energy_over_the_mean_at_O_eV": 0.16}, "trapped_electrons": {"of_the_highest_filled_level": "In with 4 O has 18% (and gains 0.62 e), Sn with 5 O has 14% (and gains 0.57 e)", "closest_of_those_metals": "In–Sn at 3.02 Å, against 3.64 in the perfect film"}}, "search": "14 relaxations at neighbouring places, 10 NEBs and 11 saddles", "ionising": "It can give electrons to the conduction band. In r²SCAN the lowest such way found has its top 0.66 eV over the start. That is only an upper bound, and has no rate, since the band lies well over its true edge at this k-point.", "hops": "None with a converged saddle and its electrons trapped all the way was found within about 3.5 eV, which doesn't show that there is none.", "notes": ["The search went on past any minimum in which its electrons stayed on the same two metals, or in the same lone pair of a Sn, Sb or Ge, and counted that as its own site."]}], "note_on_the_runs": "A run of rough relaxations has up to four, with the time of all and the steps of the longest.", "run_times": ["rough r²SCAN relaxations of a search, in our DFT code, 7 runs (151 atoms): 206 to 962 s each on 4 vCPUs (AMD EPYC, AMD EPYC 9755, Intel Xeon).", "rough r²SCAN bands, with their saddles and descents, in our DFT code, 18 runs (151 atoms): 266 to 3,044 s each on 4 vCPUs (AMD EPYC, Intel Xeon).", "r²SCAN saddle search and single point, in our DFT code, 4 runs (151 atoms): 204 to 665 s each on 8 vCPUs (AMD EPYC, Intel Xeon).", "single points in HSE06, DD-PBE0, HISS, with the search for lower states, in our DFT code, 6 runs (151 atoms): 36 to 37 s each on one H100.", "HSE06 saddle search and single point, in our DFT code, 3 runs (151 atoms): 27 to 28 s each on one H100.", "r²SCAN relaxation and single point, in our DFT code, 3 runs (151 atoms): 134 to 416 s each on 8 vCPUs (AMD EPYC, Intel Xeon).", "HSE06 relaxation and single point, in our DFT code, 3 runs (151 atoms): 20 to 23 s each on one H100.", "the whole cell's rough r²SCAN force constants, by finite differences, in our DFT code, 4 runs (151 atoms): 131 to 139 s each on one H100."]}